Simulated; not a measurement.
{"formula": "Rb4PoO5", "space_group": "P-1", "property": "Bader charges", "method": {"name": "r²SCAN, with Bader's analysis of the density", "program": "our DFT code", "known_error": "In our tests on over 100 crystals, our DFT code's and VASP's mean charges of an element differed by 0.01 e in the median, and by about 0.3 e at most, in perchlorates, where our DFT code's match a calculation with all the electrons."}, "notes": ["Sites are numbered by element in the order of the structure's list, and are given only where an element's atoms differ by 0.05 e or more.", "A Bader charge is not an oxidation state: in a salt it's usually smaller, and in an alloy it also counts how the atoms share the space.", "Our own script averages the atoms' charges, and gives any maximum of the density on a bond between two like atoms of a non-metal or metalloid to those atoms.", "The values leave out spin–orbit coupling.", "The remaining notes are on the crystal's structure and ground state.", "Nearly all the compounds of Po from which the hull is built are copies of like elements' compounds, so a missing competing phase is likelier than usual."], "caution": "The crystal's structure or ground state is in some doubt; see the notes after the results.", "structure": {"cell": {"a": 6.767, "b": 6.804, "c": 9.884, "alpha": 109.46, "beta": 99.59, "gamma": 104.59}, "sites": [["Rb", "1a", 0, 0, 0], ["Rb", "1f", 0.5, 0, 0.5], ["Rb", "2i", 0.0109, 0.6229, 0.211], ["Rb", "2i", 0.0236, 0.8076, 0.5971], ["Rb", "2i", 0.4985, 0.199, 0.904], ["Po", "2i", 0.496, 0.4088, 0.3107], ["O", "2i", 0.2984, 0.4155, 0.1335], ["O", "2i", 0.2968, 0.1016, 0.2705], ["O", "2i", 0.3033, 0.2874, 0.6524], ["O", "2i", 0.3077, 0.7297, 0.7931], ["O", "2i", 0.3289, 0.5608, 0.4674]], "relaxed_in": "r²SCAN", "starting_structure": "a guess, made by putting other elements into another crystal's structure, with its cell estimated from like compounds, by learned potentials and a fit to DFT's volumes"}, "values": {"mean_charges_e": {"Rb": 0.84, "Po": 2.85, "O": -1.24}, "charges_of_unlike_sites_e": {"O1": -1.28, "O2": -1.23, "O3": -1.23, "O4": -1.26, "O5": -1.19}, "mean_basin_volumes_Å3": {"Rb": 25.7, "Po": 12.8, "O": 16.8}}, "ground_state": {"method": "r²SCAN", "program": "our DFT code", "energy_above_hull_meV_per_atom": 0, "magnetic_order": "none"}, "notes_on_the_results": {"notes": ["The remaining notes are on the crystal's structure and ground state.", "Spin–orbit coupling narrows the gap in r²SCAN little, if at all. In our tests on such compounds of Pb, Bi or Po, that gap was typically 20 to 30% narrower than HSE06's, which may itself be too wide."]}, "run_times": {"this_property": ["Our DFT code, r²SCAN single point with Bader charges (20 atoms, 120 k-points): 23 s on 16 vCPUs (Intel Xeon)."]}}